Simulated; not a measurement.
{"capacitor": "A film of wurtzite AlN (0001), 8 cation planes thick, at the polar bulk's lattice, between Mo(110) electrodes, polarised upwards, with one N moved from the film's outermost layer into the electrode at the bottom face", "model": "It's a periodic stack at 0 K, which starts as one domain with abrupt, coherent interfaces, though the search may move their outermost anions. One slab of the electrode joins the film's top to the next image's bottom, which shorts the capacitor. The cell's area is 41.6 Å², each plane has 5 of the film's cations, and the electrodes are strained onto it. Unless a change is named, the film starts stoichiometric, in whole bilayers. Polarisation is counted from the flat, layered form's, so it points to the metal-polar face.", "method": "Plane-wave PAW DFT in VASP 6.6.1 at 520 eV, with 4 irreducible k-points, Gaussian smearing of 0.15 eV and no spin. For each face the learned potential PET-MAD proposed structures, from a basin-hopping search of the registry and the outermost atoms' places, at one orientation of the electrode. The whole stack's atoms and its third cell vector were then relaxed in r²SCAN+rVV10, with PET-MAD proposing the steps. Every other method is a single point on that structure. In that relaxed stack PET-MAD tried 5 anions to take and 24 places for the atom. After three DFT steps its best starts had 0.13 eV and 0.00 eV over the one that was relaxed in r²SCAN+rVV10, as a neutral cell. The defect repeats every 42 Å² (2.4×10¹⁴ cm⁻²), with its nearest image 5.4 Å away. A defect can trade electrons with the electrodes, and a charged one is then a sheet of charge, which can cost more than a dilute one would. No atom enters or leaves the cell. Where atoms took each other's sites, the defect is given where it ended. The emptied site is carried with the cation planes beside it. The bands' shifts are those of the electrostatic potential at the cations. A barrier is the distance from the Fermi level to the film's band edge, extrapolated to its outermost cations along the straight line of the electrostatic potential at its middle's atoms, whose slope is the field. In a polar (001) fluorite that line is fitted with a tail from each face, which falls to 31% a plane, so its field is the one that the middle would have without the faces' distortions. r²SCAN+rVV10's edges are those of a crystal that repeats the film's middle, on a Γ-centred mesh and without spin–orbit coupling. A layer's offset is null where it lacks a fifth or more of the bulk's anions.", "known_errors": "These energies have no measured values to be checked against. Faces of nearly the same energy can have very different barriers, and the search can miss a lower one. Between HfO₂, Hf₀.₅Zr₀.₅O₂ and ZrO₂ on one electrode, beyond the usual shift between those films, 30% of the barriers differed by over 0.25 eV (14% of their mean), and the worst by 2.5 eV, which can reverse the change on switching. So such a difference may come from the face that was found, and not from the film or electrode.", "numerical_checks": "The relaxation took 11 DFT points, and left a largest force of 0.018 eV/Å. A single point with spin ended with no moment over 0.05 µB.", "the_film's_bulk": {"lattice": "stress-free", "atoms_in_its_cell": 4, "that_cell's_r²SCAN+rVV10_edges_A": [3.101, 3.101, 4.968], "angles_deg": [90.0, 90.0, 120.0], "gaps_eV": {"r²SCAN+rVV10": 4.93, "PBEsol": 4.22, "LDA": 4.32, "RPBE": 4.34, "TASK": 6.01, "HSE06": 5.67}, "the_polar_phase's_r²SCAN+rVV10_polarisation_across_the_film_uC_per_cm2": 135.2, "its_PBEsol_optical_permittivity": 4.7}, "the_electrodes": {"crystal": "bcc Mo", "face": "Mo(110)", "r²SCAN+rVV10_bulk_a_b_c_A": [3.14, 3.14, 3.14], "principal_strains_to_fit_the_film_percent": [0.8, -1.3], "atomic_planes": 5, "atoms_in_its_first_plane": {"Mo": 6}}, "energy_to_make_it_eV": {"r²SCAN+rVV10": 3.23, "PBEsol": 2.55, "LDA": 2.53, "RPBE": 2.96, "the_methods_agree_in_sign": "yes", "PBEsol_on_a_finer_k-mesh": 2.42}, "without_the_defect": {"outcome": "It stays polar, with 101% of the bulk's polarisation across its middle.", "r²SCAN+rVV10_barriers_at_the_bottom_and_top_eV": {"for_electrons": [2.28, 2.92], "for_holes": [2.66, 2.03]}, "r²SCAN+rVV10_upward_field_MV_per_cm": 3.6}, "r²SCAN+rVV10_surroundings": {"the_emptied_site": {"height_above_the_bottom_cation_plane_A": -0.5, "its_nearest_atoms_before_A": "Al 1.85; Al 1.86; Al 1.87; Mo 2.19; Al 2.97; N 2.97", "and_after_A": "Al 1.73; Al 1.77; Al 1.79; Mo 1.88; N 2.94; N 2.96; N 2.97"}, "the_moved_or_added_atom": {"height_above_the_bottom_cation_plane_A": -3.51, "its_nearest_atoms_A": "Mo 1.94; Mo 2.01; Mo 2.12; Mo 2.15; Mo 2.19; Mo 2.24", "Bader_charge_e": -1.35, "depth_past_the_electrode's_first_plane_of_metal_A": 1.06}, "electrons_that_the_electrode's_own_atoms_gain_at_the_bottom_and_top_by_Bader": [-0.56, -0.12], "cation_planes_from_the_bottom": {"height_A": [0.0, 2.48, 4.97, 7.46, 9.95, 12.44, 14.93, 17.45], "cations'_offset_above_their_layer's_anions_A": [null, 0.59, 0.6, 0.6, 0.6, 0.6, 0.6, 0.64], "that_offset_in_the_bulk_A": [0.59, 0.59, 0.59, 0.59, 0.59, 0.59, 0.59, 0.59], "states_at_the_Fermi_level_per_eV_and_cation": [0.021, 0.0011, 0.00011, 1.7e-05, 6.8e-05, 0.00058, 0.0048, 0.027], "cations'_mean_Bader_charge_e": [2.08, 2.4, 2.4, 2.4, 2.4, 2.4, 2.39, 2.14], "that_offset_without_the_defect_A": [0.6, 0.59, 0.6, 0.6, 0.6, 0.6, 0.6, 0.64], "the_defect's_shift_of_the_bands_against_the_Fermi_level_eV": [-0.22, -0.05, -0.03, -0.03, -0.03, -0.03, -0.03, -0.02]}}, "r²SCAN+rVV10_structure": {"formula": "N40Al40Mo30", "cell_A": [[0.0, 5.371, 0.0], [-7.752, 2.685, 0.0], [3.553, -2.341, 31.419]], "only_these_atoms_are_printed": "those within 4.5 Å of the defect", "the_emptied_site_x_y_z_A": [-4.62, 6.33, -0.5], "atoms_x_y_z_A": "Mo -7.40 3.03 -6.99; Mo -7.40 5.74 -6.99; Mo -2.25 2.16 -6.99; Mo -1.02 1.15 -4.94; Mo -3.54 3.07 -4.73; Mo -6.11 4.92 -4.72; Mo -0.95 3.96 -4.71; Mo -6.04 2.21 -4.70; Mo -3.53 5.73 -4.67; N -0.24 2.32 -3.51; Mo -7.07 3.32 -2.64; Mo -2.21 2.26 -2.56; Mo -2.14 4.98 -2.54; Mo -4.61 3.93 -2.36; Mo -4.78 6.52 -2.36; Mo -7.34 6.29 -2.21; N -3.00 3.65 -0.71; N -1.52 0.96 -0.63; N -6.14 3.59 -0.54; N -7.69 6.29 -0.22; Al -3.13 5.49 -0.08; Al -4.58 2.63 -0.04; Al -6.06 5.39 0.00; Al -7.72 2.76 0.06; Al -1.51 2.72 0.06; N -3.06 5.41 1.84; N -4.58 2.71 1.86; N -6.09 5.41 1.91; N -7.71 2.77 1.93; N -1.53 2.72 1.93; Al -7.69 6.31 2.43; Al -6.13 3.62 2.49; Al -3.06 3.63 2.49; Al -1.52 0.93 2.50; Al -4.58 6.31 2.50"}, "notes_on_the_results": {"doubts": ["At one face or both, the electrode's atoms moved by a median of up to 0.4 Å against the film, so the energy includes its sliding or rearranging."]}, "run_times": ["r²SCAN+rVV10 relaxation of the film's bulk crystal in VASP (4 atoms): 126 s on 32 vCPUs (AMD EPYC).", "r²SCAN+rVV10, PBEsol, LDA, RPBE, TASK band edges of the film's bulk crystal in VASP (4 atoms): 22 s on 32 vCPUs (AMD EPYC).", "HSE06 band edges of the film's bulk crystal in VASP (4 atoms): 49 s on 32 vCPUs (AMD EPYC).", "r²SCAN+rVV10 Berry phases and PBEsol optical permittivity of the film's bulk crystal in VASP (4 atoms): 206 s on 32 vCPUs (Intel Xeon).", "r²SCAN+rVV10 relaxation of an electrode's bulk crystal in VASP (2 atoms): 164 s on 16 vCPUs (AMD EPYC).", "search for an interface's structure with the learned potential PET-MAD, 2 runs (70 atoms): 196 to 304 s each on 32 vCPUs (AMD EPYC, Intel Xeon).", "first relaxation of a capacitor with the learned potential PET-MAD (110 atoms): 11 s on 8 vCPUs (Intel Xeon).", "r²SCAN+rVV10 relaxation of a capacitor in VASP, with steps from PET-MAD, 4 runs (110 atoms): 1,450 to 2,690 s each on 32 vCPUs (AMD EPYC, Intel Xeon).", "search for a defect's site with the learned potential PET-MAD, 2 runs (110 atoms): 149 to 163 s each on 32 vCPUs (AMD EPYC, Intel Xeon).", "r²SCAN+rVV10 single point of a capacitor in VASP, with Bader charges by critic2, 2 runs (110 atoms): 294 to 442 s each on 32 vCPUs (AMD EPYC).", "PBEsol, LDA, RPBE single points of a capacitor in VASP, 2 runs (110 atoms): 280 to 309 s each on 32 vCPUs (AMD EPYC).", "PBEsol single point of a capacitor in VASP, 2 runs (110 atoms): 273 to 423 s each on 32 vCPUs (AMD EPYC).", "r²SCAN+rVV10 single point of a capacitor with spin in VASP, 2 runs (110 atoms): 755 to 1,201 s each on 32 vCPUs (AMD EPYC).", "TASK single point of a capacitor in VASP (110 atoms): 430 s on 32 vCPUs (AMD EPYC).", "r²SCAN+rVV10 band edges and Berry phase of a crystal that repeats the film's middle in VASP (4 atoms): 48 s on 32 vCPUs (AMD EPYC)."]}